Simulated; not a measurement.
{"material": "Pnnm InS(010) on P-3m1 BaMg₂As₂(0001)", "family": "junctions of semiconductors and insulators", "design": {"substrate": "BaMg2As2", "film": "InS", "fit": 1}, "method": "One abrupt interface between two stoichiometric slabs in vacuum, at 0 K, with the film strained to the substrate. Indices are on the axes of each space group's standard setting. Each crystal was relaxed beforehand in r²SCAN+rVV10 in VASP. The learned potential PET-MAD ranked its faces and endings, and with D3 chose the arrangement, and but for magnetic metals and some other magnets set the film's thinning and inner displacements and each slab's far face, which DFT holds as they are. r²SCAN+rVV10 in our DFT code (PAW, 480 eV, dipole correction) relaxed up to 6 Å on each side of the interface, and the same atoms of each slab alone, for up to three pairs of endings. The values are those of the pair with the highest work of separation less the cost of its two cuts, which is the potential's less what the bare slabs gain in DFT. Band edges are those of the unstrained bulk crystals in HSE06, plus any spin–orbit shift from r²SCAN in VASP, lined up by the atoms' potentials in each slab's middle, and followed to the interface along any field there.", "check_against_measurements": {"summary": "The valence offsets were compared with published measurements on 103 pairs, whatever face was measured, and the conduction offsets on 40, many of them derived from measured gaps. They were 0.91 and 0.93 eV off (root mean square). Half of the valence offsets were within 0.38 eV, but 19 missed by over 1 eV, and the worst by 3.9 eV. Sorted afterwards, those with a face that is said to be made neutral by a partly filled plane, or with a warning of a field, did no better than predicting no change, and those with a gap of over 6 eV were about 1.2 eV off. The work and the dipole are unchecked. About a fifth of the library was added after this comparison: most of its magnets, ordered alloys and semimetals, every crystal of over 24 atoms, and those with Pr, Nd or a noble gas.", "properties": {"valence offset": {"bar": "missed, with a mean error in a change of 0.92 eV, against a bar of 0.35 and 1.76 for predicting no change", "least_change_taken_as_resolved": "0.95 eV"}, "conduction offset": {"bar": "missed, with a mean error in a change of 0.70 eV, against a bar of 0.35 and 1.42 for predicting no change", "least_change_taken_as_resolved": "0.95 eV"}}}, "warnings": ["Nothing tests how far the two crystals would react in time, or whether this interface could be grown. Other faces, endings or oxygen contents can give very different values."], "substrate": {"formula": "BaMg2As2", "space_group": "P-3m1", "lattice_lengths_A": [4.468, 4.468, 7.729], "face": "(0001)", "cells_in_the_ending": 1, "outer_planes_before_relaxing": "Mg, As at 0.8 Å, Ba at 2.9 Å", "on_the_relaxed_bare_face": "each element's outermost atom lies at a depth of 0.0 Å for Mg, 0.6 Å for As and 2.8 Å for Ba", "hse06_gap_eV": 1.57, "r2scan_rvv10_gap_without_spin_orbit_coupling_eV": 1.4, "spin_orbit_coupling_included": true, "bare_ionisation_energy_eV": 4.26, "bare_electron_affinity_eV": 2.69}, "film": {"formula": "InS", "space_group": "Pnnm", "lattice_lengths_A": [4.488, 10.7, 3.954], "face": "(010)", "cells_in_the_ending": 1, "outer_planes_before_relaxing": "S, In at 0.4 Å, In at 2.9 Å", "on_the_relaxed_bare_face": "each element's outermost atom lies at a depth of 0.0 Å for S and 1.0 Å for In", "note": "The lattice lengths are the unstrained crystal's, and the bare levels the strained film's.", "hse06_gap_eV": 1.89, "r2scan_rvv10_gap_without_spin_orbit_coupling_eV": 1.48, "spin_orbit_coupling_included": true, "bare_ionisation_energy_eV": 6.9, "bare_electron_affinity_eV": 5.01}, "fit": "2 cells of InS(010) on 2 of BaMg₂As₂(0001), with [100] along [11-20], in 34.6 Å² and 70 atoms; the film is strained by −0.4% and −2.1% in the plane and +0.8% along its normal", "values": {"valence_offset_eV": -0.72, "conduction_offset_eV": -0.4, "work_of_separation_J_per_m2": 0.96, "shortest_distance_across_A": 2.45, "interface_dipole_eV": 1.91, "alignment": "staggered (type II), with the lower conduction edge in InS and the higher valence edge in BaMg₂As₂"}, "standard_errors": {}, "definitions": {"valence_offset_eV": "The film's valence edge less the substrate's.", "conduction_offset_eV": "The film's conduction edge less the substrate's.", "work_of_separation_J_per_m2": "The energy to part the interface into two relaxed slabs, with the film still strained.", "shortest_distance_across_A": "The shortest distance between an atom of the substrate and one of the film.", "interface_dipole_eV": "How far joining raises the film's levels against the substrate's, from where a common vacuum level puts them."}, "search": ["the learned potential PET-MAD, with D3's dispersion, relaxed 32 placings, and has a work of separation of 0.93 J/m² for this one", "BaMg₂As₂ ends, before relaxing and in one cell of its face, in Mg, As at 0.8 Å, Ba at 2.9 Å", "InS ends, before relaxing and in one cell of its face, in S, In at 0.4 Å, In at 2.9 Å"], "other_endings": [], "bonding": "shortest distance across 2.45 Å (S–Mg, the film's atom first); contacts within 1.17 times their covalent radii and 0.7 Å of both atoms' shortest: S–Mg 5.8 per nm² at 2.45–2.52 Å, In–As 2.9 per nm² at 2.80 Å", "structure": {"cell_A": [[4.468, 0.0, 0.0], [0.0, 7.739, 0.0], [0.0, 0.0, 64.0]], "symbols": "Mg As Ba As Mg Mg As Ba As Mg Mg As Ba As Mg Mg As Ba As Mg Mg As Ba As Mg Mg As Ba As Mg S In In S S In In S S In In S S In In S S In In S S In In S S In In S S In In S S In In S S In In S", "substrate_atoms": 30, "positions_from_the_learned_potential_A": [[2.23, 1.29, 7.57], [4.46, 2.58, 8.14], [0.0, 0.0, 10.34], [2.23, 1.29, 12.45], [0.0, 2.58, 13.25], [2.23, 1.29, 15.14], [0.0, 2.58, 15.94], [0.0, 0.0, 18.06], [2.23, 1.29, 20.18], [0.0, 2.58, 20.98], [2.23, 1.29, 22.87], [0.0, 2.58, 23.67], [4.46, 7.73, 25.76], [2.19, 1.28, 27.63], [4.4, 2.48, 28.61], [4.46, 5.16, 7.57], [2.23, 6.45, 8.14], [2.24, 3.87, 10.34], [4.47, 5.16, 12.45], [2.23, 6.45, 13.25], [4.47, 5.16, 15.14], [2.23, 6.45, 15.94], [2.23, 3.87, 18.06], [4.47, 5.16, 20.18], [2.23, 6.45, 20.98], [4.47, 5.16, 22.87], [2.23, 6.45, 23.67], [2.25, 3.89, 25.84], [0.22, 5.17, 28.28], [2.42, 6.64, 28.7], [2.49, 6.84, 56.43], [1.4, 1.04, 55.43], [0.05, 1.02, 53.01], [2.9, 6.83, 52.67], [0.67, 1.02, 50.57], [2.29, 6.83, 50.2], [3.34, 6.76, 47.62], [0.49, 0.95, 47.25], [2.72, 6.75, 45.17], [1.1, 0.95, 44.8], [0.05, 1.02, 42.23], [2.9, 6.83, 41.86], [0.67, 1.02, 39.78], [2.29, 6.83, 39.41], [3.34, 6.76, 36.84], [0.49, 0.95, 36.47], [2.73, 6.71, 34.39], [1.21, 0.94, 34.11], [4.14, 0.96, 31.88], [2.72, 6.82, 31.13], [2.49, 2.97, 56.43], [1.4, 4.91, 55.43], [0.05, 4.89, 53.01], [2.9, 2.96, 52.67], [0.67, 4.89, 50.57], [2.29, 2.96, 50.2], [3.34, 2.89, 47.62], [0.49, 4.82, 47.25], [2.72, 2.88, 45.17], [1.1, 4.82, 44.8], [0.05, 4.89, 42.23], [2.9, 2.96, 41.86], [0.67, 4.89, 39.78], [2.29, 2.96, 39.41], [3.34, 2.89, 36.84], [0.49, 4.82, 36.47], [2.74, 2.92, 34.33], [1.0, 4.83, 33.88], [0.07, 4.96, 31.09], [3.13, 2.85, 30.75]], "relaxed_positions_A": [[2.23, 1.29, 7.57], [4.46, 2.58, 8.14], [0.0, 0.0, 10.34], [2.23, 1.29, 12.45], [0.0, 2.58, 13.25], [2.23, 1.29, 15.14], [0.0, 2.58, 15.94], [0.0, 0.0, 18.06], [2.23, 1.29, 20.18], [0.0, 2.58, 20.98], [2.23, 1.29, 22.87], [0.0, 2.58, 23.67], [4.46, 7.73, 25.75], [2.18, 1.29, 27.64], [4.39, 2.46, 28.61], [4.46, 5.16, 7.57], [2.23, 6.45, 8.14], [2.24, 3.87, 10.34], [4.47, 5.16, 12.45], [2.23, 6.45, 13.25], [4.47, 5.16, 15.14], [2.23, 6.45, 15.94], [2.23, 3.87, 18.06], [4.47, 5.16, 20.18], [2.23, 6.45, 20.98], [4.47, 5.16, 22.87], [2.23, 6.45, 23.67], [2.24, 3.89, 25.81], [0.22, 5.17, 28.28], [2.42, 6.66, 28.7], [2.52, 6.84, 56.43], [1.42, 1.04, 55.43], [0.08, 1.02, 53.01], [2.92, 6.83, 52.67], [0.69, 1.02, 50.56], [2.31, 6.83, 50.19], [3.36, 6.76, 47.62], [0.52, 0.95, 47.25], [2.75, 6.75, 45.17], [1.13, 0.95, 44.8], [0.08, 1.02, 42.23], [2.92, 6.83, 41.86], [0.69, 1.02, 39.78], [2.31, 6.83, 39.41], [3.36, 6.76, 36.84], [0.52, 0.95, 36.46], [2.75, 6.7, 34.4], [1.24, 0.95, 34.11], [4.1, 0.95, 31.93], [2.71, 6.8, 31.13], [2.52, 2.97, 56.43], [1.42, 4.91, 55.43], [0.08, 4.89, 53.01], [2.92, 2.96, 52.67], [0.69, 4.89, 50.56], [2.31, 2.96, 50.19], [3.36, 2.89, 47.62], [0.52, 4.82, 47.25], [2.75, 2.88, 45.17], [1.13, 4.82, 44.8], [0.08, 4.89, 42.23], [2.92, 2.96, 41.86], [0.69, 4.89, 39.78], [2.31, 2.96, 39.41], [3.36, 2.89, 36.84], [0.52, 4.82, 36.46], [2.75, 2.95, 34.35], [0.97, 4.84, 33.87], [0.07, 4.96, 31.07], [3.13, 2.84, 30.76]], "largest_force_eV_per_A": 0.051}, "run_times": ["structure search with the learned potential PET-MAD and D3 (70 atoms): 87 s on 16 vCPUs (AMD EPYC).", "r²SCAN+rVV10 potentials and edges of a bulk crystal in our DFT code, 2 runs (5 to 8 atoms): 4 to 10 s each on 16 vCPUs (AMD EPYC, Intel Xeon).", "HSE06 band edges of a bulk crystal in our DFT code, 2 runs (5 to 8 atoms): 6 to 8 s each on 16 vCPUs (AMD EPYC).", "r²SCAN+rVV10 relaxation of a slab in our DFT code, 3 runs (30 to 70 atoms): 39 to 121 s each on 16 vCPUs (Intel Xeon).", "r²SCAN+rVV10 single point of a slab in our DFT code, 3 runs (30 to 70 atoms): 47 to 158 s each on 16 vCPUs (Intel Xeon)."]}